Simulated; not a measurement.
{"property": "nucleation of a metal on a surface: a small cluster, flat against heaped", "metal": "W", "atoms": 4, "substrate": "bare TaC(100)", "series": ["W clusters on bare TaC(100), by the number of atoms", "Clusters of 4 atoms on bare TaC(100), by the metal", "Clusters of 4 W atoms, by the substrate"], "slab": "The slab was cut from the bulk crystal, with 4 atomic layers. The lowest 2 are held at the bulk's places. Its cell has 104 atoms. ", "method": "Plane-wave PAW DFT, with a dipole correction, a 3×3 k-mesh and 0.15 eV of Gaussian smearing, from which the energies are extrapolated to none. r²SCAN+rVV10 (cutoff 450 eV) chose the structures. RPBE (420 eV) and PBEsol (420 eV) relaxed those again wherever they give a value, with no wider search. All are on r²SCAN+rVV10's lattice. In the DFT code each final energy had a search for lower electronic states with collinear spins, which doesn't try every magnetic order. There is no spin–orbit, zero-point or thermal term, and no vibrations were calculated. The free atom is in each method's lowest state, which needn't be the real atom's.", "search": "The learned potentials PET-MAD-S v1.6.0 and PET-OMat-S v1.0.0 (with D3) and a third one relaxed 450 random, grown and altered starts, and any that split or came within 4.3 Å of its periodic image was dropped. r²SCAN+rVV10 at 450 eV on a 2×2 k-mesh shifted off Γ began to relax 15 of their low structures, and went on with 6, of which 3 had the full settings. A potential also chose some of the relaxations' steps, but every structure here ends on DFT's own forces (at most 0.06 eV/Å, or 0.08 in the other relaxed methods).", "definitions": "A cluster is heaped if an atom sits on top of others, or stands over 1.2 Å above one and clearly further from the slab, so an upright one counts. Any other is called flat, and can be tilted, puckered or even three-dimensional. Either may be a saddle. One under which a bond of the slab has parted counts apart, as reacted. Reactions, alloying and defects weren't searched for. But for their difference, the energies are of the lower of flat and heaped, and a positive binding is a gain.", "known_errors": "This method missed our own marks against measurements. In r²SCAN+rVV10, dimers' binding on metals had a median error of 47% (0.09 eV; always guessing the measured median gives 34%), too strong in 6 of 14, with the right sign in 10 of 11 changes over 0.1 eV. Lone atoms' binding, nearly all on metals, had a median error of 26% (0.53 eV; always guessing the measured median gives 15%), too strong in 21 of 26, with the right sign in 48 of 62 changes over 0.1 eV. Whether the flat cluster of six is the lower gave the observed wetting in 50 of 59 pairs, and wrongly said 'wets' in 9 and 'does not wet' in 0, while guessing that metals alone are wetted gets 50. No nitride, silica or passivated face was among these. A search of twice the effort from another seed, on 25 random pairs of this sort, ended over 0.1 eV lower for 8 of 129 structures and as much higher for 1 (by at most 1.2 eV, or 11% of that one's binding against free atoms). It found 6 forms that the first hadn't, and missed 3. With a denser mesh (and a metal one layer thicker) or a wider sheet, the binding per atom of 12 clusters of four against free atoms moved by at most 0.09 eV (2%). Heaped less flat moved by at most 0.11 eV (10% of its mean size), but for one case whose new search missed the lowest heap, by 2.0 eV.", "energies_eV": {"heaped less flat, for the whole cluster (positive if flat is lower)": {"r²SCAN+rVV10": 2.82, "RPBE": 2.38, "PBEsol": 2.96}, "binding per atom, against lone adatoms": {"r²SCAN+rVV10": 2.06, "RPBE": 1.96, "PBEsol": 2.16}, "binding of the last atom, against a lone adatom": {"r²SCAN+rVV10": 3.69, "RPBE": 3.49, "PBEsol": 3.82}, "energy per atom over the bulk metal": {"r²SCAN+rVV10": 2.0, "RPBE": 1.82, "PBEsol": 1.85}, "binding per atom, against free atoms": {"r²SCAN+rVV10": 6.35, "RPBE": 5.84, "PBEsol": 7.29}, "binding against two clusters, of 2 and 2 atoms": {"r²SCAN+rVV10": 3.53, "RPBE": 3.13, "PBEsol": 3.44}}, "agreement_on_the_sign": {"heaped less flat, for the whole cluster (positive if flat is lower)": "all 3 methods agree", "binding per atom, against lone adatoms": "all 3 methods agree"}, "structures_in_r²SCAN+rVV10": {"surface_cell_ang": [[11.35, 0.0], [0.0, 11.35]], "flat": {"shape": "planar", "raised_atoms": 0, "distances_between_neighbours_ang": [2.51, 2.51, 2.51, 2.51], "each_atom's_nearest_in_the_slab_ang": ["C 2.01", "C 2.01", "C 2.01", "C 2.01"], "heights_over_the_clean_slab's_highest_atom_but_H_ang": [1.88, 1.88, 1.88, 1.88], "largest_move_of_a_slab_atom_but_H_ang": 0.14, "bader_charge_e": 0.57, "atoms'_Hirshfeld_moments_muB": [0.0, 0.0, 0.0, 0.0], "moment_of_the_cell_muB": 0.0, "work_function_eV": 3.9, "binding_within_the_cluster_lifted_off_and_frozen_eV": 10.77, "binding_of_that_frozen_cluster_to_the_slab_eV": 14.62, "distance_to_its_periodic_image_ang": 7.9, "atoms_from_its_middle_ang": ["W 0.34 -1.73 0.00", "W -0.34 1.73 0.00", "W -1.75 -0.35 0.00", "W 1.75 0.35 0.00"], "nearest_slab_atoms_ang": ["C -2.19 -0.43 -1.96", "C 2.19 0.43 -1.96", "C -0.43 2.19 -1.95", "C 0.43 -2.19 -1.95", "Ta 0.00 0.00 -2.08", "Ta -2.71 1.81 -1.97", "Ta 2.71 -1.81 -1.97", "Ta -1.81 -2.71 -1.97", "Ta 1.81 2.71 -1.97", "Ta -4.41 -0.89 -2.01", "Ta 4.41 0.89 -2.01", "Ta -0.89 4.41 -2.01", "Ta 0.89 -4.41 -2.01"]}, "heaped": {"shape": "three-dimensional", "raised_atoms": 1, "distances_between_neighbours_ang": [2.45, 2.45, 2.45, 2.45, 2.57, 2.93], "each_atom's_nearest_in_the_slab_ang": ["Ta 4.12", "C 2.01", "C 2.19", "C 2.19"], "heights_over_the_clean_slab's_highest_atom_but_H_ang": [3.97, 1.9, 2.06, 2.06], "largest_move_of_a_slab_atom_but_H_ang": 0.14, "bader_charge_e": 0.51, "atoms'_Hirshfeld_moments_muB": [-0.1, 0.4, -0.3, -0.3], "moment_of_the_cell_muB": -0.3, "work_function_eV": 3.81, "binding_within_the_cluster_lifted_off_and_frozen_eV": 12.3, "binding_of_that_frozen_cluster_to_the_slab_eV": 10.27, "distance_to_its_periodic_image_ang": 8.5, "atoms_from_its_middle_ang": ["W 0.15 0.03 1.47", "W -1.33 -0.26 -0.60", "W 0.31 1.55 -0.44", "W 0.87 -1.32 -0.44"], "nearest_slab_atoms_ang": ["C -1.47 -0.29 -2.61", "C 1.22 -2.05 -2.47", "C 0.35 2.36 -2.47", "Ta 0.86 0.17 -2.59", "Ta -1.90 1.98 -2.57", "Ta -1.01 -2.56 -2.57", "Ta -3.68 -0.73 -2.63", "Ta 2.55 2.81 -2.64", "Ta 3.44 -1.61 -2.64"]}}, "lone_adatom": {"binding_against_the_free_atom_eV": {"r²SCAN+rVV10": 4.29, "RPBE": 3.87, "PBEsol": 5.14}, "in_r²SCAN+rVV10": {"each_atom's_nearest_in_the_slab_ang": ["C 1.88"], "heights_over_the_clean_slab's_highest_atom_but_H_ang": [1.73], "largest_move_of_a_slab_atom_but_H_ang": 0.15, "bader_charge_e": -0.03, "atoms'_Hirshfeld_moments_muB": [0.7], "moment_of_the_cell_muB": 0.5, "work_function_eV": 3.32}}, "free_atom's_unpaired_electrons": {"r²SCAN+rVV10": 6.0, "RPBE": 6.0, "PBEsol": 6.0}, "bulk_metal_cohesive_energy_eV": {"r²SCAN+rVV10": 8.35, "RPBE": 7.65, "PBEsol": 9.14}, "clean_slab_in_r²SCAN+rVV10": {"work_function_eV": 3.57}, "other_runs": "Those of the lone adatom, the clean slab and the other references are in this pair's record of two atoms, and each smaller cluster's in its own.", "run_times": ["relaxations with a learned potential, and not DFT, 5 runs (108 atoms): 1 to 14 s each on one shared H100.", "search for a cluster's structures on the learned potential PET-MAD-S v1.6.0 (108 atoms): 780 s on 8 vCPUs (AMD EPYC).", "search for a cluster's structures on the learned potential PET-OMat-S v1.0.0 (108 atoms): 697 s on 8 vCPUs (AMD EPYC).", "r²SCAN+rVV10 points of a first look at a cluster, in the DFT code, 5 runs (108 atoms): 447 to 1,850 s each on 16 vCPUs (AMD EPYC 9755, Intel Xeon).", "r²SCAN+rVV10 points of a first look at a cluster (first steps chosen on PET-MAD-S v1.6.0, corrected to them), in the DFT code, 8 runs (108 atoms): 375 to 2,017 s each on 16 vCPUs (AMD EPYC, AMD EPYC 9755, Intel Xeon, Intel Xeon 6975P-C).", "r²SCAN+rVV10 points of a first look at a cluster (first steps chosen on PET-OMat-S v1.0.0, corrected to them), in the DFT code, 2 runs (108 atoms): 299 to 824 s each on 16 vCPUs (AMD EPYC 9755, AMD EPYC 9R45).", "r²SCAN+rVV10 points that relax a cluster (first steps chosen on PET-MAD-S v1.6.0, corrected to them), in the DFT code, 4 runs (108 atoms): 510 to 2,124 s each on 16 vCPUs (AMD EPYC, Intel Xeon, Intel Xeon 6975P-C).", "r²SCAN+rVV10 points that relax a cluster (first steps chosen on PET-MAD-S v1.6.0, corrected to them), in the DFT code (108 atoms): 624 s on 8 vCPUs (AMD EPYC 9755).", "r²SCAN+rVV10 points that relax a cluster, with the search for lower states (first steps chosen on PET-MAD-S v1.6.0, corrected to them), in the DFT code, 3 runs (108 atoms): 1,529 to 4,019 s each on 32 vCPUs (AMD EPYC, AMD EPYC 9755, Intel Xeon).", "RPBE points that relax a cluster, with the search for lower states (first steps chosen on PET-MAD-S v1.6.0, corrected to them), in the DFT code, 2 runs (108 atoms): 1,033 to 1,815 s each on 32 vCPUs (AMD EPYC 9755).", "PBEsol points that relax a cluster, with the search for lower states (first steps chosen on PET-MAD-S v1.6.0, corrected to them), in the DFT code, 2 runs (108 atoms): 430 to 1,867 s each on 32 vCPUs (AMD EPYC, AMD EPYC 9755).", "r²SCAN+rVV10 single points of a cluster lifted off its slab, with the search for lower states, in the DFT code, 2 runs (4 atoms): 584 to 634 s each on 8 vCPUs (AMD EPYC 9755, Intel Xeon)."]}